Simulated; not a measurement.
{"formula": "Ce2CmN3", "space_group": "Immm", "property": "magnetic ground state among collinear orders", "method": {"name": "r²SCAN", "program": "dft", "known_error": "On compounds of Ce, Yb and the actinides in our tests, it told rightly whether a magnet has a net moment or is an antiferromagnet in 29 of 41, and gave moments to 30 of 43 that have no magnetic order."}, "notes": ["The moments are spins alone, and a site's is that within a sphere whose radius is about 0.4 of its atom's shortest bond.", "A label such as N2 counts that element's sites, in the structure's order.", "The values with spin–orbit coupling rest on a further run, with no atom moved and the spins started along c. All the others leave it out.", "Nearly all the compounds of Cm from which the hull is built are copies of like elements' compounds, so a missing competing phase is likelier than usual.", "r²SCAN leaves the 4f electron of trivalent Ce at the Fermi level, which can make an insulator a metal. A partly filled 4f shell has several states in r²SCAN, and a calculation can end in one that is up to 0.1 eV per atom above the lowest.", "r²SCAN can give a metal moments that are too large, or that the real one lacks, and can choose the wrong order.", "The moment on Ce is the spin alone, without the orbital moment, which opposes the spin and is usually larger."], "caution": "Some of these results are doubtful; see the notes after them.", "structure": {"cell": {"a": 3.575, "b": 5.072, "c": 10.746}, "sites": [["Ce", "4i", 0, 0, 0.3334], ["Cm", "2a", 0, 0, 0], ["N", "2d", 0.5, 0, 0.5], ["N", "4j", 0.5, 0, 0.1681]], "relaxed_in": "r²SCAN", "starting_structure": "a guess, made by putting other elements into another crystal's structure, with its cell estimated from like compounds, by learned potentials and a fit to DFT's volumes"}, "values": {"magnetic_order": "antiferromagnetic", "kind_of_order_is_decided_in_this_method": false, "net_moment_μB_per_formula_unit": 0.0, "site_moments_μB": {"Ce": [0.55, -0.55], "Cm": [6.51, -6.51], "N2": [0.08, -0.08]}, "with_spin_orbit": {"sizes_of_spin_moments_μB": {"Ce": 0.53, "Cm": 6.31}}, "without_it_on_the_same_k_points": {"sizes_of_spin_moments_μB": {"Ce": 0.55, "Cm": 6.51}}, "list_of_orders": [{"order": "the ground state's order (spins opposed in none of the Cm–Cm pairs at 3.58 Å, all at 5.07 Å, 2/3 at 6.20 Å and 2/5 of the Ce–Cm pairs at 3.58 Å)", "energy_meV_per_magnetic_atom": -4.9}, {"order": "parallel spins", "energy_meV_per_magnetic_atom": 0}, {"order": "Ce opposed to Cm (spins opposed in none of the Cm–Cm pairs at 3.58 Å, none at 5.07 Å, none at 6.20 Å and all of the Ce–Cm pairs at 3.58 Å)", "energy_meV_per_magnetic_atom": 0.1}]}, "ground_state": {"method": "r²SCAN", "program": "dft", "energy_above_hull_meV_per_atom": 4}, "notes_on_the_results": {"notes": ["By their coarse meshes of k-points, the list's energies can be several meV off.", "The magnetic order is undecided, since the lowest states are too close to rank with confidence. One of them has a net moment of 5.7 μB per formula unit, and the values are for another. Cm spins are parallel out to 3.58 Å, and opposed in all of the Cm–Cm pairs at 5.07 Å and in 2/3 at 6.20 Å. Ce spins are opposed in 3/7 of the Ce–Ce pairs at 3.58 Å and in all at 5.07 Å. The spins form (011) layers 1.5 Å apart, three up and three down. The pairs of Cm spins that N bridges at over 140° are Cm–N–Cm at 5.07 Å (180°), all opposed.", "This is the lowest state found from 12 collinear starts. The list's distances and energies, per Ce or Cm atom, are from rougher runs with fewer k-points, on the structure relaxed from parallel spins. With the two compared states relaxed and with the full k-points, this state lies 5.2 meV per Ce or Cm atom below parallel spins. The list leaves out further states, from +3.7 up."]}}